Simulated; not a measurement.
{"property": "local vibrational modes of a defect", "host": "polar orthorhombic HfO₂", "formula": "HfO2", "defect": "C on a site of O paired with N on a site of O", "symbol": "C_O–N_O", "charge": "+3", "space_group_of_the_host": "Pca2_1", "series": ["Local modes of C on a site of O paired with another defect, in polar orthorhombic HfO₂", "Local modes of C_O–N_O in polar orthorhombic HfO₂, by charge", "Local modes of C_O–N_O(+3) across hosts"], "method": "Every value is calculated by DFT, and not measured, in the plane-wave PAW program VASP 6.6.1, and is in the meta-GGA r²SCAN unless it's under another method's name. The cell has 96 sites, on the lattice of r²SCAN in our DFT code, with one mean-value k-point, a cutoff of 500 eV and the PAW files C_GW_new, Hf_sv_GW, N_GW_new and O_GW_new. Its charge has a uniform background, and its forces no correction for that. Each run began with a rough one in PBEsol, from neutral atoms, whose mismatch in charge can set off a BRMIX warning there. The form and spin that it starts from were the lowest at this charge in HSE06, in a search of many sites, shapes and spins in our DFT code, on an earlier build, in which this charge is stable for some Fermi levels. That leaves out states whose carrier spreads into the host's bands. Such a search misses a lower form in about 4% of cases. r²SCAN relaxed that start, and moved each light atom (N#2 and C#1) by ±0.02 Å along three axes. The other force constants began as the perfect supercell's in r²SCAN, with guessed springs for new bonds. Those that a local mode needs were then calculated, by further moves along it, until at least 95% of it lay along calculated moves. That analysis is by our own code. To compare methods, the screened hybrid HSE06 and the GGAs PBEsol and RPBE were each set to relax the defect in that cell, and to move it there along the highest of those modes, up to three (only the highest of a degenerate set), allowing for a small change in their shape. All keep that one lattice. Each method's own would change its values. There is no dispersion term, spin–orbit coupling, temperature or zero-point expansion of the lattice.", "lab_check": "For modes of heavier atoms, r²SCAN passed a check against 45 measured lines in semiconductors, with none in an oxide. It found no mode for one. Its harmonic values of the rest were 2.0% off on average and 9% at worst, and its changes between defects in one host were 8% off, with the right sign in 269 of the 270 that were over 3%. HSE06 was about 2% off, and PBEsol and RPBE 3 to 4% too low. Over both H and heavier atoms, 45 isotope shifts were 4.6% off. Most of the measured lines were read in abstracts, reviews and tables, and no mode in a gap of the host's bands was among them.", "known_error": "In 95 defects in oxides, nitrides and other crystals with wide gaps, a cell of about twice this size changed local modes by 0.5% on average and 2.6% at most, but for one that relaxed otherwise. A 2×2×2 k-mesh changed those of about 120 defects by 0.2% on average and 3% at most. Harder PAW files at 950 eV changed 115 defects' modes by 0.5% on average and 7% at most. Moving every atom changed three defects' by at most 0.2%. A mode near a band's edge can count as local in one cell and not in another, and one can be missed if it's weakly localised, above all in a gap, or if it lies mostly on a displaced neighbour. Under 1,000 cm⁻¹ HSE06's values, which come from its forces, are now and then rough. ", "definitions": "A local mode here lies outside the perfect crystal's phonon bands (over 1% above their top, or in a gap and 2.5% clear of them), and has at least 30% of its kinetic energy on the light atoms and their neighbours. The defect's other atoms may have modes of their own, which are given apart, and only where they were calculated and lie over 2% above the bands. The point group is that of the atoms within about 3 Å of the defect, to 0.05 Å. Modes that it makes degenerate are given as one, at their mean, since the cell's shape and its k-points can split them, and can lower the point group too. Wavenumbers are harmonic unless they're called anharmonic, and are for each element's commonest isotope. Whether a mode shows in infrared absorption or Raman scattering isn't calculated. A light atom's force constants and own wavenumbers are with every other atom held, along its three principal axes, and aren't lines of a spectrum. Its quartiles are those of the wavenumbers among which its kinetic energy along that axis is shared once all atoms move. Inside the host's bands these are rough, since they rest mostly on the perfect crystal's force constants, and are no sharp lines. A small v is a vacancy.", "notes": ["In the search r²SCAN preferred a somewhat different structure, so in r²SCAN this one may be metastable."], "structure_in_r²SCAN": {"shape": "One C lies between the sites, with 1 N at 1.27 Å, 1 O at 1.45 Å and 3 Hf at 2.32 to 2.55 Å. One N lies 0.39 Å from a 3-fold site of O, with 1 C at 1.27 Å, 3 Hf at 2.14 to 2.50 Å and 2 O at 2.30 to 2.61 Å. A 3-fold site of O is empty, 1.46 Å from the C and 2.35 Å from the N. Those two atoms are 1.27 Å apart.", "point_group": "C1", "atoms_Å": {"C#1": "0.000 0.000 0.000", "N#2": "-1.228 0.337 -0.052", "O#3": "0.317 -1.285 -0.593", "Hf#4": "-0.852 2.258 0.814", "Hf#5": "-1.170 -0.669 -2.124", "Hf#6": "2.063 -0.741 0.759", "Hf#7": "-3.402 -0.687 0.637"}, "largest_force_left_eV/Å": 0.009}, "electrons_in_r²SCAN": {"net_spin_μB": 0, "least_gap_within_one_spin_at_the_k_point_eV": 3.27, "energies_of_other_net_spins_above_it_unrelaxed_eV": {"2 μB": 2.68}}, "top_of_the_host's_phonon_bands_in_r²SCAN": "786 cm⁻¹, from the force constants of a perfect cell of 144 sites. Those lack the long-range field of the longest longitudinal optical waves, which may lie higher, or in a gap. Without that field a gap among the optical bands can also close, and a mode in it then isn't listed.", "local_modes": [{"r²SCAN_wavenumber_cm⁻¹": 1563, "degeneracy": 1, "lies": "99% above the host's phonon bands", "motion": "It's shared by C#1 and N#2.", "shares_of_its_kinetic_energy": {"C#1": 0.56, "N#2": 0.43}, "moves_for_a_longest_of_1": {"C#1": "0.98 -0.12 0.13", "N#2": "-0.79 0.18 -0.03", "O#3": "-0.01 -0.08 -0.03"}, "changes_of_bonds_with_those_moves": {"C#1–N#2": 1.8, "N#2–Hf#7": -0.61, "C#1–O#3": -0.19, "C#1–Hf#6": -0.96, "C#1–Hf#5": 0.53, "C#1–Hf#4": 0.4}, "isotopes_in_r²SCAN": [{"change": "¹⁵N in place of ¹⁴N at N#2", "wavenumber_cm⁻¹": 1540, "shift_cm⁻¹": -22.6}, {"change": "¹³C in place of ¹²C at C#1", "wavenumber_cm⁻¹": 1529, "shift_cm⁻¹": -34.0}], "by_method_cm⁻¹": {"r²SCAN": 1563, "HSE06": 1583, "PBEsol": 1521, "RPBE": 1528}, "methods'_range_as_%_of_their_mean": 4.0}, {"r²SCAN_wavenumber_cm⁻¹": 863, "degeneracy": 1, "lies": "10% above the host's phonon bands", "shares_of_its_kinetic_energy": {"N#2": 0.46, "C#1": 0.34, "O#3": 0.1}, "moves_for_a_longest_of_1": {"C#1": "0.31 0.73 0.49", "N#2": "0.12 -0.90 -0.42", "O#3": "-0.41 -0.05 -0.15"}, "changes_of_bonds_with_those_moves": {"C#1–N#2": -0.22, "N#2–Hf#4": 0.97, "N#2–Hf#5": -0.77, "N#2–Hf#7": -0.14, "C#1–O#3": 0.79, "C#1–Hf#6": -0.2, "C#1–Hf#5": 0.76, "C#1–Hf#4": -0.69}, "isotopes_in_r²SCAN": [{"change": "¹⁵N in place of ¹⁴N at N#2", "wavenumber_cm⁻¹": 851, "shift_cm⁻¹": -12.6}, {"change": "¹³C in place of ¹²C at C#1", "wavenumber_cm⁻¹": 853, "shift_cm⁻¹": -10.7}, {"change": "¹⁸O in place of ¹⁶O at O#3", "wavenumber_cm⁻¹": 859, "shift_cm⁻¹": -4.7}], "by_method_cm⁻¹": {"r²SCAN": 863, "HSE06": 910, "PBEsol": 845, "RPBE": 840}, "methods'_range_as_%_of_their_mean": 8.1}], "light_atoms_in_r²SCAN": [{"atom": "N#2", "neighbours_Å": {"C#1": 1.274, "Hf#4": 2.14, "Hf#5": 2.304, "Hf#7": 2.5}, "principal_axes": [{"axis": "-0.94 0.33 0.01", "force_constant_eV/Å²": 60.8, "own_wavenumber_cm⁻¹": 1086, "quartiles_cm⁻¹": [310, 860, 1560]}, {"axis": "0.30 0.84 0.46", "force_constant_eV/Å²": 25.2, "own_wavenumber_cm⁻¹": 699, "quartiles_cm⁻¹": [500, 720, 860]}, {"axis": "-0.15 -0.43 0.89", "force_constant_eV/Å²": 6.06, "own_wavenumber_cm⁻¹": 343, "quartiles_cm⁻¹": [240, 320, 390]}]}, {"atom": "C#1", "neighbours_Å": {"N#2": 1.274, "O#3": 1.451, "Hf#6": 2.32, "Hf#5": 2.516, "Hf#4": 2.546}, "principal_axes": [{"axis": "-0.98 0.09 -0.16", "force_constant_eV/Å²": 64.6, "own_wavenumber_cm⁻¹": 1210, "quartiles_cm⁻¹": [450, 1560, 1560]}, {"axis": "-0.01 0.83 0.56", "force_constant_eV/Å²": 21.2, "own_wavenumber_cm⁻¹": 692, "quartiles_cm⁻¹": [540, 720, 860]}, {"axis": "0.18 0.55 -0.82", "force_constant_eV/Å²": 7.95, "own_wavenumber_cm⁻¹": 425, "quartiles_cm⁻¹": [350, 430, 470]}]}], "bonds_by_method_Å": {"C#1–N#2": {"r²SCAN": 1.274, "HSE06": 1.276, "PBEsol": 1.285, "RPBE": 1.285}}, "host_crystal": {"primitive_cell_Å": ["0.0000 5.0301 0.0000", "0.0000 0.0000 5.0588", "5.2461 0.0000 0.0000"], "supercell_matrices": {"96 sites": [[0, 0, 2], [1, 2, 0], [-2, 0, 1]]}}, "run_times": ["r²SCAN relaxation, force constants and local modes, in VASP, in the small cell (96 atoms): 2,387 s on 32 vCPUs (AMD EPYC).", "HSE06 relaxation and displacements, in VASP, in the small cell (96 atoms): 4,782 s on 32 vCPUs (Intel Xeon).", "PBEsol relaxation and displacements, in VASP, in the small cell (96 atoms): 1,265 s on 16 vCPUs (AMD EPYC).", "RPBE relaxation and displacements, in VASP, in the small cell (96 atoms): 1,050 s on 16 vCPUs (AMD EPYC).", "r²SCAN single point at another spin, in VASP, in the small cell (96 atoms): 141 s on 32 vCPUs (Intel Xeon)."]}